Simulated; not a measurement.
{"material": "amorphous Ge₁₄As₁₀Se₇₆", "family": "chalcogenide glasses", "design": {"Ge": 14, "As": 10, "Sb": 0, "Si": 0, "Ga": 0, "chalcogens": {"Se": 100}}, "nominal_atomic_percent": {"Ge": 14, "As": 10, "Se": 76.0}, "method": "One small cell of this glass, which a learned potential quenched from the melt. r²SCAN-D3 in the DFT code relaxed the atoms without spin, in a cell whose volume the potential had set, and HSE06 was run on the result. A gap lies between a cell's highest filled and lowest empty levels at Γ. The gap without tail states leaves about four orbitals per hundred atoms out of each band. The formation energy is from the elements' crystals, with no correction. The quench is many orders of magnitude faster than any real melt's, and the glass has no hydrogen or pores, so a deposited film may be denser or lighter. This composition may crystallise or unmix when it is really melted. In tests r²SCAN-D3 lowered the potential's resting cells by 20 to 75 meV/atom, so the potential's structures are approximate.", "check_against_measurements": "None of these values has been checked against measurements.", "atoms_in_the_cell": {"As": 8, "Ge": 11, "Se": 61}, "shows_crystalline_order": false, "formation_energy_ev_per_atom": -0.075, "r2scan_gap_ev": 1.344, "r2scan_gap_without_tail_states_ev": 1.797, "hse06_gap_ev": 1.945, "hse06_gap_without_tail_states_ev": 2.411, "relaxation": {"converged": true, "steps": 42, "energy_change_ev": -2.782, "largest_force_left_ev_per_angstrom": 0.049}, "structure_from_the_learned_potential": {"cubic_cell_side_angstrom": 13.646, "positions_angstrom": {"As": [[2.269, 5.192, 9.218], [5.157, 11.83, 3.457], [2.185, 5.194, 5.788], [0.011, 4.358, 0.627], [5.03, 12.281, 13.478], [5.512, 4.005, 4.434], [8.612, 6.944, 1.284], [11.883, 13.426, 4.008]], "Ge": [[7.914, 12.974, 1.021], [11.635, 7.815, 8.426], [3.737, 5.818, 12.306], [2.332, 2.648, 12.084], [4.801, 11.994, 6.901], [9.337, 2.335, 7.921], [8.903, 5.561, 8.723], [13.009, 12.997, 9.923], [12.401, 10.24, 2.442], [12.153, 7.028, 1.197], [9.232, 9.031, 9.679]], "Se": [[6.269, 0.712, 0.07], [3.923, 10.622, 8.638], [6.961, 11.037, 6.465], [8.098, 5.492, 6.468], [10.461, 6.725, 2.833], [7.758, 7.199, 10.053], [0.064, 0.292, 5.558], [0.429, 11.904, 6.624], [8.408, 4.734, 0.264], [2.949, 13.259, 10.117], [1.498, 12.674, 12.922], [10.16, 10.372, 3.212], [3.345, 11.863, 5.053], [12.212, 11.732, 8.071], [10.888, 11.509, 5.136], [13.227, 12.457, 2.245], [10.742, 2.23, 1.25], [11.268, 0.868, 10.542], [3.734, 2.4, 4.005], [12.452, 3.275, 2.466], [11.638, 2.141, 8.584], [0.725, 1.23, 13.204], [4.39, 8.521, 7.644], [0.861, 4.035, 10.809], [8.34, 13.465, 3.319], [9.836, 8.99, 7.384], [9.189, 3.498, 5.827], [9.954, 11.096, 12.325], [6.829, 10.888, 0.738], [3.432, 3.961, 0.102], [12.703, 7.775, 5.186], [0.371, 9.19, 3.868], [5.124, 8.893, 11.711], [5.458, 7.158, 13.27], [1.833, 7.277, 12.006], [0.034, 8.164, 7.313], [0.602, 6.269, 1.982], [8.813, 3.351, 2.073], [4.478, 5.046, 10.175], [5.436, 5.291, 2.355], [11.4, 8.665, 10.619], [8.526, 0.113, 7.584], [4.093, 1.475, 10.975], [11.293, 5.485, 8.584], [7.056, 6.815, 3.131], [4.966, 0.656, 7.428], [8.389, 11.083, 10.536], [6.137, 0.394, 3.904], [9.926, 13.189, 13.399], [2.865, 9.395, 12.142], [8.202, 3.496, 9.646], [11.888, 5.497, 13.082], [4.51, 5.811, 5.679], [2.398, 3.481, 7.484], [6.664, 0.299, 8.998], [1.874, 3.789, 3.829], [3.567, 12.434, 1.751], [1.132, 0.745, 9.169], [13.444, 11.536, 11.747], [6.135, 8.861, 6.077], [12.282, 9.212, 0.308]]}}, "structure_relaxed_by_dft": {"cubic_cell_side_angstrom": 13.646, "positions_angstrom": {"As": [[1.719, 5.38, 9.154], [5.267, 11.392, 3.36], [2.495, 5.152, 5.892], [13.334, 4.459, 0.758], [4.611, 12.178, 13.45], [5.651, 4.002, 4.077], [8.266, 7.201, 1.362], [11.38, 0.062, 3.913]], "Ge": [[7.46, 13.43, 0.42], [12.018, 8.024, 8.264], [3.524, 5.995, 12.217], [2.201, 2.881, 11.971], [5.171, 11.607, 6.922], [9.903, 1.985, 8.239], [9.627, 5.349, 8.79], [0.074, 12.88, 9.619], [11.908, 10.334, 2.587], [11.751, 7.064, 1.306], [9.582, 8.898, 9.724]], "Se": [[5.429, 0.85, 13.613], [4.128, 10.356, 8.691], [7.135, 10.425, 6.253], [8.415, 5.067, 6.758], [10.023, 6.688, 2.904], [8.497, 6.839, 10.233], [13.527, 0.123, 5.101], [0.009, 11.743, 6.218], [7.884, 5.152, 0.139], [3.467, 13.458, 10.34], [1.384, 12.856, 13.231], [9.947, 10.086, 3.871], [3.63, 11.722, 5.12], [12.239, 11.844, 8.101], [10.242, 12.006, 5.212], [11.919, 12.588, 1.882], [10.447, 2.362, 0.877], [12.763, 1.31, 10.25], [3.876, 2.43, 3.7], [12.013, 3.192, 2.387], [12.272, 2.063, 8.084], [0.8, 1.469, 13.374], [5.795, 8.686, 8.968], [0.579, 4.386, 11.005], [8.254, 0.1, 2.666], [10.02, 8.928, 7.37], [9.387, 3.014, 6.128], [9.797, 11.517, 12.229], [6.732, 11.167, 0.377], [3.433, 4.1, 13.62], [13.619, 7.838, 5.044], [0.376, 9.584, 3.544], [4.238, 9.359, 12.302], [5.345, 7.357, 12.931], [1.465, 7.236, 12.266], [0.449, 8.597, 7.243], [0.217, 6.385, 2.138], [8.342, 3.272, 1.46], [4.006, 5.308, 9.995], [4.919, 5.81, 2.619], [11.835, 8.861, 10.502], [9.133, 13.397, 8.542], [3.773, 2.125, 10.354], [11.954, 5.648, 8.287], [6.611, 7.261, 3.205], [5.699, 0.249, 7.292], [8.157, 10.374, 10.903], [6.176, 13.629, 3.718], [9.051, 0.061, 12.263], [2.319, 9.035, 13.573], [9.26, 3.366, 10.032], [11.576, 5.562, 13.159], [4.88, 4.838, 6.175], [1.839, 3.57, 7.581], [6.929, 0.122, 9.274], [2.072, 3.93, 3.865], [3.404, 11.834, 1.871], [2.136, 13.079, 8.428], [0.055, 11.658, 11.661], [6.224, 8.283, 6.712], [11.708, 9.268, 0.474]]}}, "run_times": ["a learned potential's quench at 0.5 K/ps in LAMMPS, 4 melts to a run, 4 runs (400 atoms): 5,245 to 5,410 s each on 4 vCPUs (AMD EPYC).", "a learned potential's quench of 6 small cells in LAMMPS (79 atoms): 236 s on 4 vCPUs (AMD EPYC).", "r²SCAN-D3 relaxation, 6 runs (79 to 80 atoms): 160 to 653 s each on 16 vCPUs (AMD EPYC).", "r²SCAN-D3 single point, 6 runs (79 to 80 atoms): 10 to 27 s each on 16 vCPUs (AMD EPYC, Intel Xeon).", "HSE06 single point, 6 runs (79 to 80 atoms): 29 to 38 s each on 16 vCPUs (AMD EPYC, Intel Xeon)."]}